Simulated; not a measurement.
{"material": "Pm-3m LaZn(110) on P4mm PbTiO₃(100)", "family": "metals on semiconductors and insulators", "design": {"substrate": "PbTiO3", "film": "LaZn", "fit": 1}, "method": "One abrupt interface between two stoichiometric slabs in vacuum, at 0 K, with the film strained to the substrate. Indices are on the axes of each space group's standard setting. Each crystal was relaxed beforehand in r²SCAN+rVV10 in VASP. The learned potential PET-MAD ranked its faces and endings, and with D3 chose the arrangement, and but for magnetic metals and some other magnets set the film's thinning and inner displacements and each slab's far face, which DFT holds as they are. r²SCAN+rVV10 in our DFT code (PAW, 480 eV, dipole correction) relaxed up to 6 Å on each side of the interface, and the same atoms of each slab alone, for up to three pairs of endings. The values are those of the pair with the highest work of separation less the cost of its two cuts, which is the potential's less what the bare slabs gain in DFT. Band edges are those of the unstrained bulk crystals in HSE06, plus any spin–orbit shift from r²SCAN in VASP, lined up by the atoms' potentials in each slab's middle, and followed to the interface along any field there.", "check_against_measurements": {"summary": "The barriers were compared with published measurements on 249 pairs, whatever face was measured and with a pair's two barriers related by its measured gap, and were 0.45 eV off for electrons and 0.53 for holes (root mean square), with the largest misses on wide gaps. Their differences between two substrates under one metal beat predicting none, though for electrons only narrowly without the gaps of over 5 eV, but those between two metals on one substrate didn't: they were 0.44 eV off against 0.38, though 70% of those measured at 0.2 eV or more had the right sign. The works were compared with those of 62 pairs, mostly from liquid drops on ceramics or glass and then raised by 28% (the median by which the solid metals' calculated surface energies exceed their liquids' measured surface tensions), and were 0.76 J/m² too high on average, most of all on nitrides, SiC and diamond, and their differences were worse than predicting none (1.04 against 0.54 J/m²). The dipole is unchecked. Where two metals' barriers were calculated to differ by 0.65 eV or more, the measured difference was typically a third of that, so a ranking of metals is the calculation's, and may not hold in real contacts. The 25 electron barriers that were calculated at 0.6 eV or less, with 1.5 eV or more for holes, were 0.5 eV too low on average. About a fifth of the library was added after this comparison: most of its magnets, ordered alloys and semimetals, every crystal of over 24 atoms, and those with Pr, Nd or a noble gas. Eleven electron barriers with those metals, seven of them Cr's, were then 0.77 eV off, or 0.43 without Cr on BN, which was 2.2 eV too low. Three more were stopped unfinished.", "properties": {"electron barrier": {"bar": "missed, with an error in a change of substrate of 0.63 eV, against a bar of 0.40 and 1.31 for predicting no change", "least_change_taken_as_resolved": "0.65 eV"}, "hole barrier": {"bar": "missed, with an error in a change of substrate of 0.80 eV, against a bar of 0.40 and 1.71 for predicting no change", "least_change_taken_as_resolved": "0.8 eV"}}, "failed": {"a barrier's change between two metals on one substrate": "an error of 0.44 eV, against a bar of 0.40 and 0.38 for predicting no change", "work of separation": "an error in a change of 1.04 J/m², against a bar of 0.45 and 0.54 for predicting no change"}}, "known_limit": "Against measurements of liquid metals on crystals with a gap, this method's works of separation did worse than predicting no change. They are those of ideal, clean faces, and can be many times the measured ones, above all on diamond, SiC and nitrides.", "warnings": ["Nothing tests how far the two crystals would react in time, or whether this interface could be grown. Other faces, endings or oxygen contents can give very different values."], "caution": "Some of these results are doubtful; see the notes after them.", "substrate": {"formula": "PbTiO3", "space_group": "P4mm", "lattice_lengths_A": [3.895, 3.895, 4.133], "face": "(100)", "cells_in_the_ending": 1, "outer_planes_before_relaxing": "TiO₂, PbO at 1.9 Å", "on_the_relaxed_bare_face": "each element's outermost atom lies at a depth of 0.0 Å for O, 0.2 Å for Ti and 1.7 Å for Pb", "hse06_gap_eV": 2.86, "r2scan_rvv10_gap_without_spin_orbit_coupling_eV": 2.0, "spin_orbit_coupling_included": true, "bare_ionisation_energy_eV": 6.22, "bare_electron_affinity_eV": 3.36}, "film": {"formula": "LaZn", "space_group": "Pm-3m", "lattice_lengths_A": [3.736, 3.736, 3.736], "face": "(110)", "cells_in_the_ending": 1, "outer_planes_before_relaxing": "LaZn, LaZn at 2.6 Å", "on_the_relaxed_bare_face": "each element's outermost atom lies at a depth of 0.0 Å for La and 0.0 Å for Zn", "note": "The lattice lengths are the unstrained crystal's, and the bare levels the strained film's.", "bare_work_function_eV": 3.18}, "fit": "3 cells of LaZn(110) on 4 of PbTiO₃(100), with [001] along [010], in 64.4 Å² and 130 atoms; the film is strained by +4.3% and +4.2% in the plane and −3.8% along its normal", "values": {"electron_barrier_eV": 0.21, "hole_barrier_eV": 2.65, "work_of_separation_J_per_m2": 2.38, "shortest_distance_across_A": 2.42, "interface_dipole_eV": -0.39}, "standard_errors": {"electron_barrier_eV": 0.2, "hole_barrier_eV": 0.2, "interface_dipole_eV": 0.2}, "definitions": {"electron_barrier_eV": "The substrate's conduction edge less the Fermi level.", "hole_barrier_eV": "The Fermi level less the substrate's valence edge.", "work_of_separation_J_per_m2": "The energy to part the interface into two relaxed slabs, with the film still strained.", "shortest_distance_across_A": "The shortest distance between an atom of the substrate and one of the film.", "interface_dipole_eV": "How far joining raises the film's levels against the substrate's, from where a common vacuum level puts them.", "standard_errors": "Rough allowances for tied endings, a field in a slab, charge in r²SCAN's bands or a semimetal's gap on the k-mesh. They aren't statistical, and leave out the method's own error."}, "search": ["the learned potential PET-MAD, with D3's dispersion, relaxed 32 placings of 2 pairs of endings, and has a work of separation of 2.51 J/m² for this one", "PbTiO₃ ends, before relaxing and in one cell of its face, in TiO₂, PbO at 1.9 Å", "LaZn ends, before relaxing and in one cell of its face, in LaZn, LaZn at 2.6 Å"], "other_endings": ["in the same DFT with PbTiO₃ ending in PbO, TiO₂ at 1.9 Å, which ranks 0.54 J/m² behind: electron barrier 0.58 eV, hole barrier 2.27 eV, dipole +0.32 eV and work of separation 1.86 J/m², with a bare ionisation energy of 5.13 eV for PbTiO₃ and La–O nearest across (its joined cell's furthest atom, of Pb, moved 3.19 Å; less sure, for a rearranged joined cell and the start of a reaction or of mixing)"], "bonding": "shortest distance across 2.42 Å (La–O, the film's atom first); contacts within 1.17 times their covalent radii and 0.7 Å of both atoms' shortest: La–O 18.6 per nm² at 2.42–2.81 Å, Zn–Ti 4.7 per nm² at 2.89–3.07 Å", "structure": {"cell_A": [[3.895, 0.0, 0.0], [0.0, 16.532, 0.0], [0.0, 0.0, 43.2]], "symbols": "Pb O Ti O O Pb O Ti O O Pb O Ti O O Pb O Ti O O Pb O Ti O O Pb O Ti O O Pb O Ti O O Pb O Ti O O Pb O Ti O O Pb O Ti O O Pb O Ti O O Pb O Ti O O Pb O Ti O O Pb O Ti O O Pb O Ti O O Pb O Ti O O Pb O Ti O O Pb O Ti O O Pb O Ti O O Pb O Ti O O La Zn La Zn La Zn La Zn La Zn La Zn La Zn La Zn La Zn La Zn La Zn La Zn La Zn La Zn La Zn", "substrate_atoms": 100, "positions_from_the_learned_potential_A": [[0.01, 16.36, 6.62], [1.95, 2.58, 6.61], [1.95, 2.21, 8.46], [1.94, 0.44, 8.47], [3.89, 2.58, 8.49], [0.01, 16.52, 10.49], [1.94, 2.56, 10.46], [1.95, 2.23, 12.4], [1.95, 0.44, 12.4], [0.0, 2.54, 12.4], [0.0, 0.02, 14.35], [1.95, 2.54, 14.35], [1.95, 2.23, 16.29], [1.95, 0.44, 16.29], [0.0, 2.54, 16.29], [0.0, 0.02, 18.24], [1.95, 2.54, 18.24], [1.95, 2.25, 20.14], [1.95, 0.45, 20.2], [0.0, 2.55, 20.22], [0.0, 0.07, 22.02], [1.95, 2.44, 22.16], [1.95, 2.52, 23.96], [1.95, 0.57, 24.46], [0.0, 2.46, 24.36], [0.01, 3.96, 6.62], [1.95, 6.71, 6.61], [1.95, 6.35, 8.46], [1.94, 4.57, 8.47], [3.89, 6.71, 8.49], [0.01, 4.12, 10.49], [1.94, 6.69, 10.46], [1.95, 6.36, 12.4], [1.95, 4.58, 12.4], [0.0, 6.68, 12.4], [0.0, 4.15, 14.35], [1.95, 6.68, 14.35], [1.95, 6.36, 16.29], [1.95, 4.58, 16.29], [0.0, 6.68, 16.29], [0.0, 4.15, 18.24], [1.95, 6.68, 18.24], [1.94, 6.41, 20.17], [1.95, 4.57, 20.27], [3.89, 6.65, 20.22], [3.89, 4.33, 21.96], [1.95, 6.7, 22.12], [1.95, 6.27, 24.08], [1.95, 4.46, 24.02], [0.0, 6.65, 24.08], [0.01, 8.09, 6.62], [1.95, 10.85, 6.61], [1.95, 10.48, 8.46], [1.94, 8.7, 8.47], [3.89, 10.84, 8.49], [0.01, 8.25, 10.49], [1.94, 10.82, 10.46], [1.95, 10.5, 12.4], [1.95, 8.71, 12.4], [0.0, 10.81, 12.4], [0.0, 8.28, 14.35], [1.95, 10.81, 14.35], [1.95, 10.5, 16.29], [1.95, 8.71, 16.29], [0.0, 10.81, 16.29], [0.0, 8.28, 18.24], [1.95, 10.81, 18.24], [1.95, 10.48, 20.18], [1.95, 8.69, 20.2], [0.0, 10.83, 20.22], [0.0, 8.25, 22.14], [1.95, 10.81, 22.16], [1.95, 10.53, 24.1], [1.95, 8.67, 24.31], [0.01, 10.7, 24.27], [0.01, 12.23, 6.62], [1.95, 14.98, 6.61], [1.95, 14.61, 8.46], [1.94, 12.84, 8.47], [3.89, 14.98, 8.49], [0.01, 12.38, 10.49], [1.94, 14.96, 10.46], [1.95, 14.63, 12.4], [1.95, 12.84, 12.4], [0.0, 14.94, 12.4], [0.0, 12.41, 14.35], [1.95, 14.94, 14.35], [1.95, 14.63, 16.29], [1.95, 12.84, 16.29], [0.0, 14.94, 16.29], [0.0, 12.41, 18.24], [1.95, 14.94, 18.24], [1.95, 14.66, 20.18], [1.95, 12.88, 20.27], [3.9, 14.98, 20.24], [0.0, 12.4, 22.04], [1.95, 15.04, 22.18], [1.95, 14.73, 24.1], [1.95, 12.86, 24.24], [0.0, 14.96, 24.31], [0.0, 7.29, 36.59], [1.95, 4.54, 36.57], [0.01, 4.55, 34.1], [1.95, 7.3, 34.18], [0.0, 7.3, 31.61], [1.95, 4.55, 31.61], [0.0, 4.38, 28.88], [1.96, 7.43, 28.96], [0.0, 8.34, 25.87], [1.94, 5.98, 26.93], [0.0, 1.78, 36.59], [1.95, 15.56, 36.57], [0.01, 15.57, 34.1], [1.95, 1.79, 34.18], [0.0, 1.79, 31.61], [1.95, 15.57, 31.61], [0.0, 15.4, 29.31], [1.95, 1.5, 28.71], [0.0, 0.48, 25.82], [1.95, 14.85, 27.12], [0.0, 12.8, 36.59], [1.95, 10.05, 36.57], [0.01, 10.06, 34.1], [1.95, 12.81, 34.18], [0.0, 12.81, 31.61], [1.95, 10.06, 31.61], [0.0, 10.09, 29.3], [1.96, 12.73, 28.77], [0.0, 12.71, 25.87], [1.95, 10.64, 27.09]], "relaxed_positions_A": [[0.01, 16.36, 6.62], [1.95, 2.58, 6.61], [1.95, 2.21, 8.46], [1.94, 0.44, 8.47], [3.89, 2.58, 8.49], [0.01, 16.52, 10.49], [1.94, 2.56, 10.46], [1.95, 2.23, 12.4], [1.95, 0.44, 12.4], [0.0, 2.54, 12.4], [0.0, 0.02, 14.35], [1.95, 2.54, 14.35], [1.95, 2.23, 16.29], [1.95, 0.44, 16.29], [0.0, 2.54, 16.29], [0.0, 0.02, 18.24], [1.95, 2.54, 18.24], [1.95, 2.25, 20.16], [1.95, 0.44, 20.21], [0.0, 2.56, 20.24], [0.0, 0.1, 22.02], [1.95, 2.44, 22.2], [1.95, 2.48, 24.03], [1.95, 0.52, 24.47], [0.0, 2.4, 24.35], [0.01, 3.96, 6.62], [1.95, 6.71, 6.61], [1.95, 6.35, 8.46], [1.94, 4.57, 8.47], [3.89, 6.71, 8.49], [0.01, 4.12, 10.49], [1.94, 6.69, 10.46], [1.95, 6.36, 12.4], [1.95, 4.58, 12.4], [0.0, 6.68, 12.4], [0.0, 4.15, 14.35], [1.95, 6.68, 14.35], [1.95, 6.36, 16.29], [1.95, 4.58, 16.29], [0.0, 6.68, 16.29], [0.0, 4.15, 18.24], [1.95, 6.68, 18.24], [1.95, 6.4, 20.19], [1.95, 4.57, 20.29], [3.9, 6.67, 20.24], [3.9, 4.26, 22.01], [1.95, 6.7, 22.17], [1.95, 6.23, 24.09], [1.95, 4.43, 24.05], [0.0, 6.65, 24.16], [0.01, 8.09, 6.62], [1.95, 10.85, 6.61], [1.95, 10.48, 8.46], [1.94, 8.7, 8.47], [3.89, 10.84, 8.49], [0.01, 8.25, 10.49], [1.94, 10.82, 10.46], [1.95, 10.5, 12.4], [1.95, 8.71, 12.4], [0.0, 10.81, 12.4], [0.0, 8.28, 14.35], [1.95, 10.81, 14.35], [1.95, 10.5, 16.29], [1.95, 8.71, 16.29], [0.0, 10.81, 16.29], [0.0, 8.28, 18.24], [1.95, 10.81, 18.24], [1.95, 10.5, 20.2], [1.95, 8.7, 20.23], [0.0, 10.84, 20.22], [0.0, 8.25, 22.11], [1.95, 10.84, 22.17], [1.95, 10.57, 24.1], [1.95, 8.73, 24.33], [0.0, 10.73, 24.27], [0.01, 12.23, 6.62], [1.95, 14.98, 6.61], [1.95, 14.61, 8.46], [1.94, 12.84, 8.47], [3.89, 14.98, 8.49], [0.01, 12.38, 10.49], [1.94, 14.96, 10.46], [1.95, 14.63, 12.4], [1.95, 12.84, 12.4], [0.0, 14.94, 12.4], [0.0, 12.41, 14.35], [1.95, 14.94, 14.35], [1.95, 14.63, 16.29], [1.95, 12.84, 16.29], [0.0, 14.94, 16.29], [0.0, 12.41, 18.24], [1.95, 14.94, 18.24], [1.95, 14.69, 20.2], [1.95, 12.88, 20.28], [3.9, 14.99, 20.24], [0.0, 12.45, 21.99], [1.95, 15.05, 22.2], [1.95, 14.79, 24.12], [1.95, 12.9, 24.24], [0.0, 14.99, 24.34], [-0.0, 7.0, 36.71], [1.95, 4.24, 36.69], [0.01, 4.25, 34.22], [1.95, 7.01, 34.3], [0.0, 7.01, 31.73], [1.95, 4.25, 31.73], [0.0, 4.2, 28.92], [1.95, 7.18, 29.08], [0.0, 8.4, 25.85], [1.95, 5.94, 26.97], [-0.0, 1.49, 36.71], [1.95, 15.26, 36.69], [0.01, 15.27, 34.22], [1.95, 1.5, 34.3], [0.0, 1.5, 31.73], [1.95, 15.27, 31.73], [0.0, 15.55, 29.37], [1.95, 1.47, 28.64], [0.0, 0.48, 25.91], [1.95, 14.78, 27.19], [-0.0, 12.51, 36.71], [1.95, 9.75, 36.69], [0.01, 9.76, 34.22], [1.95, 12.52, 34.3], [0.0, 12.52, 31.73], [1.95, 9.76, 31.73], [0.0, 9.75, 29.31], [1.95, 12.71, 28.82], [0.0, 12.75, 25.82], [1.95, 10.71, 27.15]], "largest_force_eV_per_A": 0.06}, "notes_on_the_results": {"warnings": ["The Fermi level has reached r²SCAN's own conduction band, whose carriers hold it back, so the barriers are less sure. The edges are read just behind the relaxed atoms.", "The joined cell has rearranged, moving an atom of Zn in LaZn by 1.7 Å, and another search could end elsewhere."]}, "run_times": ["structure search with the learned potential PET-MAD and D3 (130 atoms): 261 s on 16 vCPUs (AMD EPYC).", "r²SCAN+rVV10 potentials and edges of a bulk crystal in our DFT code (5 atoms): 4 s on 16 vCPUs (AMD EPYC).", "HSE06 band edges of a bulk crystal in our DFT code (5 atoms): 10 s on 16 vCPUs (AMD EPYC).", "r²SCAN+rVV10 relaxation of a slab in our DFT code, 5 runs (100 to 130 atoms): 117 to 1,801 s each on 16 vCPUs (AMD EPYC).", "r²SCAN+rVV10 single point of a slab in our DFT code, 4 runs (100 to 130 atoms): 154 to 298 s each on 16 vCPUs (AMD EPYC, Intel Xeon).", "r²SCAN+rVV10 relaxation of a slab in our DFT code (30 atoms): 114 s on 16 vCPUs (AMD EPYC).", "r²SCAN+rVV10 single point of a slab in our DFT code (30 atoms): 72 s on 16 vCPUs (AMD EPYC)."]}